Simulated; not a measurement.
{"formula": "CaHf8S16", "space_group": "P-3m1", "property": "orbital make-up of the electronic states", "method": {"name": "r²SCAN+rVV10, with Löwdin's projections of the states", "program": "our DFT code", "known_error": "In our tests on 61 crystals, our DFT code and VASP agreed within 0.05 eV on a centre and 1 point on a share nine times in ten, but another choice of orbitals often changes a share by 10 to 60% of itself, and typically moves a centre by 0.1 eV, or by 0.3 for an early metal's d and 0.7 for a metal's p."}, "notes": ["Our DFT code projects the states on free atoms' orbitals, made orthogonal by Löwdin's method, and our own script averages over energy, so counts and shares are approximate.", "A shell's centre is the mean energy of the middle 80% of its filled states, over all its element's atoms, and its marks are the means around their 10% and 90% points. Its count includes its share of the bonds, so a formally empty shell has one too.", "Energies are from the Fermi level, and states are counted down to −17 eV. A shell may have gaps between its marks, so its centre is a mean and needn't be a level. Weight in a distant band can pull a mark far out, and the centre too.", "Densities of states are of both spins, and are converged to about 5%, except beside narrow peaks and in dips. Those at the Fermi level are averaged over about 0.1 eV, so beside a steep edge they take in its tail.", "The rest of the states lies in shells that aren't named, such as most elements' outer s, or in no orbital, as between the atoms. Most metals' empty p shells aren't projected on, so their neighbours' counts and shares take in part of that weight.", "The empty d shell of Ca is projected on for the shares, and not for the counts.", "The d shell of Ca is wide enough to take in part of the neighbours' states, so its weight at the Fermi level can be too high.", "These states are calculated without spin–orbit coupling, which would split Hf 5d."], "structure": {"cell": {"a": 7.214, "c": 12.666}, "sites": [["Ca", "1a", 0, 0, 0], ["Hf", "2c", 0, 0, 0.2773], ["Hf", "6i", 0.4981, 0.5019, 0.2664], ["S", "2d", "1/3", "2/3", 0.1485], ["S", "2d", "1/3", "2/3", 0.6222], ["S", "6i", 0.1649, 0.8351, 0.8496], ["S", "6i", 0.1688, 0.8312, 0.3834]], "relaxed_in": "r²SCAN+rVV10", "starting_structure": "a guess, made by putting other elements into another crystal's structure, and relaxing or resizing it with learned potentials"}, "values": {"filled_shells": {"Hf 5d": {"electrons_per_atom": 2.7, "centre_eV": null, "lower_mark_eV": null, "upper_mark_eV": -2.2}, "S 3p": {"electrons_per_atom": 4.6, "centre_eV": -4.16, "lower_mark_eV": -5.8, "upper_mark_eV": -2.6}}, "states_at_the_fermi_level_per_eV_per_atom": 0.34, "mean_states_per_eV_per_atom_in_ranges_from_the_fermi_level": {"−1.5 to 0 eV": 0.053, "−0.3 to 0 eV": 0.26, "0 to 0.3 eV": 0.38, "0 to 1.5 eV": 0.48}, "shares_at_the_fermi_level_percent": {"Hf 5d": 71, "S 3p": 19, "Ca 3d": 1, "the rest": 8}, "states_at_the_fermi_level_per_eV_per_atom_of_its_element": {"Ca 3d": 0.12, "Hf 5d": 0.76, "S 3p": 0.1}}, "ground_state": {"method": "r²SCAN+rVV10", "program": "our DFT code", "energy_above_hull_meV_per_atom": 7, "magnetic_order": "none"}, "notes_on_the_results": {"notes": ["Part of Hf 5d lies far down, among the s bands, which pull its lower mark down to −12.9 eV, and can pull its centre too, which comes out at −5.29 eV, so neither is given as a value.", "Within 1.5 eV of the Fermi level the density of states, per eV and atom and averaged over about 0.1 eV, is highest (0.70) at +0.80 eV. Unaveraged, it is under 0.002, as in a gap or a very light band, from about −1.79 to −0.39 eV.", "The remaining notes are on the crystal's structure and ground state.", "The ground state's Fermi level lies about 0.4 eV above a gap of about 1.4 eV, with 2 electrons between them for every 25 atoms."]}, "run_times": {"this_property": ["Our DFT code, r²SCAN+rVV10 single point with density of states, 2 runs (25 atoms, 108 k-points, 726-point k-mesh for the density of states): 1.9 to 2.6 min each on 16 vCPUs (Intel Xeon).", "Of these, the runs added for the analysis of the shells (methods run: r²SCAN+rVV10) used 31 vCPU-minutes.", "Of these, the runs added for the analysis of the Fermi level (methods run: r²SCAN+rVV10) used 42 vCPU-minutes.", "A calculation may also rest on runs that weren't added for it."]}}